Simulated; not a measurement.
{"material": "F-43m CdTe(110) on P4/nmm CaHCl(001)", "family": "junctions of semiconductors and insulators", "design": {"substrate": "CaHCl", "film": "CdTe", "fit": 1}, "method": "One abrupt interface between two stoichiometric slabs in vacuum, at 0 K, with the film strained to the substrate. Indices are on the axes of each space group's standard setting. Each crystal was relaxed beforehand in r²SCAN+rVV10 in VASP. The learned potential PET-MAD ranked its faces and endings, and with D3 chose the arrangement, and but for magnetic metals and some other magnets set the film's thinning and inner displacements and each slab's far face, which DFT holds as they are. r²SCAN+rVV10 in our DFT code (PAW, 480 eV, dipole correction) relaxed up to 6 Å on each side of the interface, and the same atoms of each slab alone, for up to three pairs of endings. The values are those of the pair with the highest work of separation less the cost of its two cuts, which is the potential's less what the bare slabs gain in DFT. Band edges are those of the unstrained bulk crystals in HSE06, plus any spin–orbit shift from r²SCAN in VASP, lined up by the atoms' potentials in each slab's middle, and followed to the interface along any field there.", "check_against_measurements": {"summary": "The valence offsets were compared with published measurements on 103 pairs, whatever face was measured, and the conduction offsets on 40, many of them derived from measured gaps. They were 0.91 and 0.93 eV off (root mean square). Half of the valence offsets were within 0.38 eV, but 19 missed by over 1 eV, and the worst by 3.9 eV. Sorted afterwards, those with a face that is said to be made neutral by a partly filled plane, or with a warning of a field, did no better than predicting no change, and those with a gap of over 6 eV were about 1.2 eV off. The work and the dipole are unchecked. About a fifth of the library was added after this comparison: most of its magnets, ordered alloys and semimetals, every crystal of over 24 atoms, and those with Pr, Nd or a noble gas.", "properties": {"valence offset": {"bar": "missed, with a mean error in a change of 0.92 eV, against a bar of 0.35 and 1.76 for predicting no change", "least_change_taken_as_resolved": "0.95 eV"}, "conduction offset": {"bar": "missed, with a mean error in a change of 0.70 eV, against a bar of 0.35 and 1.42 for predicting no change", "least_change_taken_as_resolved": "0.95 eV"}}}, "known_limit": "Our DFT code often warns that a k-mesh, which is shifted off Γ, lacks the crystal's symmetry. For 107 bulk crystals with that warning, the HSE06 gaps were within 0.1 eV of VASP's. Its effect on the slabs is untested.", "warnings": ["Nothing tests how far the two crystals would react in time, or whether this interface could be grown. Other faces, endings or oxygen contents can give very different values."], "substrate": {"formula": "CaHCl", "space_group": "P4/nmm", "lattice_lengths_A": [3.808, 3.808, 6.808], "face": "(001)", "cells_in_the_ending": 1, "outer_planes_before_relaxing": "Cl, Ca at 1.1 Å, H₂ at 2.4 Å", "on_the_relaxed_bare_face": "each element's outermost atom lies at a depth of 0.0 Å for Cl, 1.1 Å for Ca and 2.5 Å for H", "hse06_gap_eV": 4.92, "r2scan_rvv10_gap_without_spin_orbit_coupling_eV": 4.17, "spin_orbit_coupling_included": false, "bare_ionisation_energy_eV": 7.11, "bare_electron_affinity_eV": 2.19}, "film": {"formula": "CdTe", "space_group": "F-43m", "lattice_lengths_A": [6.527, 6.527, 6.527], "face": "(110)", "cells_in_the_ending": 1, "outer_planes_before_relaxing": "CdTe, CdTe at 2.3 Å", "on_the_relaxed_bare_face": "each element's outermost atom lies at a depth of 0.0 Å for Te and 0.8 Å for Cd", "note": "The lattice lengths are the unstrained crystal's, and the bare levels the strained film's.", "hse06_gap_eV": 1.29, "r2scan_rvv10_gap_without_spin_orbit_coupling_eV": 1.17, "spin_orbit_coupling_included": true, "bare_ionisation_energy_eV": 5.41, "bare_electron_affinity_eV": 4.12}, "fit": "3 cells of CdTe(110) on 6 of CaHCl(001), with [1-1-2] along [100], in 87.0 Å² and 168 atoms; the film is strained by +1.1% and −4.7% in the plane and +2.2% along its normal", "values": {"valence_offset_eV": 1.67, "conduction_offset_eV": -1.96, "work_of_separation_J_per_m2": 0.17, "shortest_distance_across_A": 3.68, "interface_dipole_eV": -0.03, "alignment": "straddling (type I), with the lower conduction edge in CdTe and the higher valence edge in CdTe"}, "standard_errors": {}, "definitions": {"valence_offset_eV": "The film's valence edge less the substrate's.", "conduction_offset_eV": "The film's conduction edge less the substrate's.", "work_of_separation_J_per_m2": "The energy to part the interface into two relaxed slabs, with the film still strained.", "shortest_distance_across_A": "The shortest distance between an atom of the substrate and one of the film.", "interface_dipole_eV": "How far joining raises the film's levels against the substrate's, from where a common vacuum level puts them."}, "search": ["the learned potential PET-MAD, with D3's dispersion, relaxed 32 placings, and has a work of separation of 0.20 J/m² for this one", "CaHCl ends, before relaxing and in one cell of its face, in Cl, Ca at 1.1 Å, H₂ at 2.4 Å", "CdTe ends, before relaxing and in one cell of its face, in CdTe, CdTe at 2.3 Å"], "other_endings": [], "bonding": "shortest distance across 3.68 Å (Te–Cl, the film's atom first); contacts within 1.17 times their covalent radii and 0.7 Å of both atoms' shortest: none", "structure": {"cell_A": [[7.615, 0.0, 0.0], [0.0, 11.423, 0.0], [0.0, 0.0, 57.6]], "symbols": "Cl Ca H H Ca Cl Cl Ca H H Ca Cl Cl Ca H H Ca Cl Cl Ca H H Ca Cl Cl Ca H H Ca Cl Cl Ca H H Ca Cl Cl Ca H H Ca Cl Cl Ca H H Ca Cl Cl Ca H H Ca Cl Cl Ca H H Ca Cl Cl Ca H H Ca Cl Cl Ca H H Ca Cl Cl Ca H H Ca Cl Cl Ca H H Ca Cl Cl Ca H H Ca Cl Cl Ca H H Ca Cl Cl Ca H H Ca Cl Cl Ca H H Ca Cl Cd Te Cd Te Cd Te Cd Te Cd Te Cd Te Cd Te Cd Te Cd Te Cd Te Cd Te Cd Te Cd Te Cd Te Cd Te Cd Te Cd Te Cd Te Cd Te Cd Te Cd Te Cd Te Cd Te Cd Te Cd Te Cd Te Cd Te Cd Te Cd Te Cd Te", "substrate_atoms": 108, "positions_from_the_learned_potential_A": [[1.91, 0.01, 7.24], [0.0, 1.91, 8.38], [7.61, 0.0, 9.69], [1.9, 1.91, 9.69], [1.9, 0.0, 11.0], [0.0, 1.9, 12.06], [1.9, 0.0, 14.11], [0.0, 1.9, 15.17], [0.0, 0.0, 16.49], [1.9, 1.9, 16.49], [1.9, 0.0, 17.81], [0.0, 1.9, 18.87], [1.9, 0.0, 20.92], [7.61, 1.9, 21.99], [7.61, 11.41, 23.28], [1.9, 1.91, 23.28], [1.9, 11.42, 24.59], [0.04, 1.84, 25.69], [1.91, 3.81, 7.24], [0.0, 5.71, 8.38], [7.61, 3.81, 9.69], [1.9, 5.71, 9.69], [1.9, 3.81, 11.0], [0.0, 5.71, 12.06], [1.9, 3.81, 14.11], [0.0, 5.71, 15.17], [0.0, 3.81, 16.49], [1.9, 5.71, 16.49], [1.9, 3.81, 17.81], [0.0, 5.71, 18.87], [1.9, 3.81, 20.92], [0.01, 5.71, 22.0], [7.61, 3.8, 23.3], [1.91, 5.72, 23.3], [1.91, 3.81, 24.6], [7.61, 5.73, 25.65], [1.91, 7.62, 7.24], [0.0, 9.52, 8.38], [7.61, 7.62, 9.69], [1.9, 9.52, 9.69], [1.9, 7.62, 11.0], [0.0, 9.52, 12.06], [1.9, 7.62, 14.11], [0.0, 9.52, 15.17], [0.0, 7.62, 16.49], [1.9, 9.52, 16.49], [1.9, 7.62, 17.81], [0.0, 9.52, 18.87], [1.9, 7.62, 20.92], [7.62, 9.52, 21.98], [0.0, 7.62, 23.3], [1.89, 9.51, 23.3], [1.91, 7.61, 24.67], [7.59, 9.54, 25.74], [5.71, 0.01, 7.24], [3.81, 1.91, 8.38], [3.81, 0.0, 9.69], [5.71, 1.91, 9.69], [5.71, 0.0, 11.0], [3.81, 1.9, 12.06], [5.71, 0.0, 14.11], [3.81, 1.9, 15.17], [3.81, 0.0, 16.49], [5.71, 1.9, 16.49], [5.71, 0.0, 17.81], [3.81, 1.9, 18.87], [5.71, 0.0, 20.92], [3.81, 1.91, 22.0], [3.81, 0.0, 23.3], [5.71, 1.9, 23.31], [5.71, 11.42, 24.65], [3.78, 1.96, 25.68], [5.71, 3.81, 7.24], [3.81, 5.71, 8.38], [3.81, 3.81, 9.69], [5.71, 5.71, 9.69], [5.71, 3.81, 11.0], [3.81, 5.71, 12.06], [5.71, 3.81, 14.11], [3.81, 5.71, 15.17], [3.81, 3.81, 16.49], [5.71, 5.71, 16.49], [5.71, 3.81, 17.81], [3.81, 5.71, 18.87], [5.71, 3.81, 20.92], [3.81, 5.71, 21.98], [3.81, 3.82, 23.28], [5.7, 5.71, 23.28], [5.71, 3.81, 24.63], [3.84, 5.69, 25.74], [5.71, 7.62, 7.24], [3.81, 9.52, 8.38], [3.81, 7.62, 9.69], [5.71, 9.52, 9.69], [5.71, 7.62, 11.0], [3.81, 9.52, 12.06], [5.71, 7.62, 14.11], [3.81, 9.52, 15.17], [3.81, 7.62, 16.49], [5.71, 9.52, 16.49], [5.71, 7.62, 17.81], [3.81, 9.52, 18.87], [5.71, 7.62, 20.92], [3.8, 9.52, 22.0], [3.8, 7.6, 23.29], [5.71, 9.52, 23.29], [5.71, 7.61, 24.58], [3.8, 9.48, 25.66], [3.17, 6.43, 49.54], [3.0, 3.8, 50.36], [6.55, 6.81, 47.88], [1.57, 7.78, 47.73], [2.8, 6.74, 45.43], [2.88, 3.92, 45.43], [4.07, 2.93, 43.07], [1.61, 7.73, 43.07], [2.8, 6.74, 40.71], [2.88, 3.92, 40.71], [6.61, 6.74, 38.35], [1.61, 7.73, 38.35], [2.8, 6.74, 35.99], [2.88, 3.92, 35.99], [6.61, 6.74, 33.63], [1.61, 7.73, 33.63], [2.76, 6.81, 31.18], [2.8, 3.98, 31.35], [6.97, 6.47, 29.49], [1.74, 7.62, 28.68], [5.71, 10.23, 49.54], [5.54, 7.61, 50.36], [1.48, 10.62, 47.88], [4.11, 0.16, 47.73], [5.34, 10.55, 45.43], [5.42, 7.73, 45.43], [6.61, 6.74, 43.07], [4.15, 0.11, 43.07], [5.34, 10.55, 40.71], [5.42, 7.73, 40.71], [1.53, 10.55, 38.35], [4.15, 0.11, 38.35], [5.34, 10.55, 35.99], [5.42, 7.73, 35.99], [1.53, 10.55, 33.63], [4.15, 0.11, 33.63], [5.33, 10.61, 31.22], [5.39, 7.78, 31.33], [1.93, 10.25, 29.47], [4.32, 0.02, 28.75], [0.63, 2.62, 49.54], [0.46, 11.41, 50.36], [4.01, 3.0, 47.88], [6.65, 3.97, 47.73], [0.26, 2.93, 45.43], [0.34, 0.11, 45.43], [1.53, 10.55, 43.07], [6.69, 3.92, 43.07], [0.26, 2.93, 40.71], [0.34, 0.11, 40.71], [4.07, 2.93, 38.35], [6.69, 3.92, 38.35], [0.26, 2.93, 35.99], [0.34, 0.11, 35.99], [4.07, 2.93, 33.63], [6.69, 3.92, 33.63], [0.18, 2.98, 31.19], [0.34, 0.15, 31.31], [4.41, 2.64, 29.56], [6.76, 3.83, 28.72]], "relaxed_positions_A": [[1.91, 0.01, 7.24], [0.0, 1.91, 8.38], [7.61, 0.0, 9.69], [1.9, 1.91, 9.69], [1.9, 0.0, 11.0], [0.0, 1.9, 12.06], [1.9, 0.0, 14.11], [0.0, 1.9, 15.17], [0.0, 0.0, 16.49], [1.9, 1.9, 16.49], [1.9, 0.0, 17.81], [0.0, 1.9, 18.87], [1.9, 0.0, 20.92], [7.61, 1.9, 21.98], [7.61, 11.41, 23.28], [1.91, 1.9, 23.27], [1.9, 11.42, 24.57], [0.03, 1.86, 25.7], [1.91, 3.81, 7.24], [0.0, 5.71, 8.38], [7.61, 3.81, 9.69], [1.9, 5.71, 9.69], [1.9, 3.81, 11.0], [0.0, 5.71, 12.06], [1.9, 3.81, 14.11], [0.0, 5.71, 15.17], [0.0, 3.81, 16.49], [1.9, 5.71, 16.49], [1.9, 3.81, 17.81], [0.0, 5.71, 18.87], [1.9, 3.81, 20.92], [0.0, 5.71, 21.98], [7.62, 3.81, 23.29], [1.91, 5.72, 23.29], [1.91, 3.81, 24.57], [7.61, 5.74, 25.69], [1.91, 7.62, 7.24], [0.0, 9.52, 8.38], [7.61, 7.62, 9.69], [1.9, 9.52, 9.69], [1.9, 7.62, 11.0], [0.0, 9.52, 12.06], [1.9, 7.62, 14.11], [0.0, 9.52, 15.17], [0.0, 7.62, 16.49], [1.9, 9.52, 16.49], [1.9, 7.62, 17.81], [0.0, 9.52, 18.87], [1.9, 7.62, 20.92], [7.61, 9.52, 21.97], [0.0, 7.63, 23.29], [1.89, 9.51, 23.29], [1.91, 7.61, 24.62], [7.6, 9.54, 25.76], [5.71, 0.01, 7.24], [3.81, 1.91, 8.38], [3.81, 0.0, 9.69], [5.71, 1.91, 9.69], [5.71, 0.0, 11.0], [3.81, 1.9, 12.06], [5.71, 0.0, 14.11], [3.81, 1.9, 15.17], [3.81, 0.0, 16.49], [5.71, 1.9, 16.49], [5.71, 0.0, 17.81], [3.81, 1.9, 18.87], [5.71, 0.0, 20.92], [3.81, 1.91, 21.97], [3.81, 0.01, 23.29], [5.71, 1.9, 23.29], [5.71, 11.42, 24.6], [3.79, 1.96, 25.71], [5.71, 3.81, 7.24], [3.81, 5.71, 8.38], [3.81, 3.81, 9.69], [5.71, 5.71, 9.69], [5.71, 3.81, 11.0], [3.81, 5.71, 12.06], [5.71, 3.81, 14.11], [3.81, 5.71, 15.17], [3.81, 3.81, 16.49], [5.71, 5.71, 16.49], [5.71, 3.81, 17.81], [3.81, 5.71, 18.87], [5.71, 3.81, 20.92], [3.81, 5.71, 21.97], [3.81, 3.81, 23.28], [5.71, 5.71, 23.28], [5.71, 3.81, 24.6], [3.84, 5.69, 25.75], [5.71, 7.62, 7.24], [3.81, 9.52, 8.38], [3.81, 7.62, 9.69], [5.71, 9.52, 9.69], [5.71, 7.62, 11.0], [3.81, 9.52, 12.06], [5.71, 7.62, 14.11], [3.81, 9.52, 15.17], [3.81, 7.62, 16.49], [5.71, 9.52, 16.49], [5.71, 7.62, 17.81], [3.81, 9.52, 18.87], [5.71, 7.62, 20.92], [3.8, 9.52, 21.98], [3.8, 7.61, 23.28], [5.71, 9.52, 23.28], [5.71, 7.62, 24.57], [3.79, 9.49, 25.68], [3.17, 6.42, 49.57], [3.0, 3.79, 50.4], [6.56, 6.8, 47.91], [1.58, 7.77, 47.76], [2.81, 6.73, 45.46], [2.89, 3.91, 45.46], [4.08, 2.92, 43.1], [1.62, 7.72, 43.1], [2.81, 6.73, 40.74], [2.89, 3.91, 40.74], [6.61, 6.73, 38.38], [1.62, 7.72, 38.38], [2.81, 6.73, 36.03], [2.89, 3.91, 36.02], [6.61, 6.73, 33.67], [1.62, 7.72, 33.66], [2.75, 6.81, 31.21], [2.81, 3.97, 31.38], [6.96, 6.48, 29.51], [1.74, 7.62, 28.72], [5.71, 10.23, 49.57], [5.54, 7.6, 50.4], [1.48, 10.61, 47.91], [4.12, 0.15, 47.76], [5.35, 10.54, 45.46], [5.42, 7.72, 45.46], [6.61, 6.73, 43.1], [4.16, 0.1, 43.1], [5.35, 10.54, 40.74], [5.42, 7.72, 40.74], [1.54, 10.54, 38.38], [4.16, 0.1, 38.38], [5.35, 10.54, 36.03], [5.42, 7.72, 36.02], [1.54, 10.54, 33.67], [4.16, 0.1, 33.66], [5.32, 10.61, 31.25], [5.39, 7.77, 31.37], [1.92, 10.25, 29.49], [4.31, 0.01, 28.79], [0.64, 2.61, 49.57], [0.47, 11.41, 50.4], [4.02, 2.99, 47.91], [6.65, 3.96, 47.76], [0.27, 2.92, 45.46], [0.35, 0.1, 45.46], [1.54, 10.54, 43.1], [6.69, 3.91, 43.1], [0.27, 2.92, 40.74], [0.35, 0.1, 40.74], [4.08, 2.92, 38.38], [6.69, 3.91, 38.38], [0.27, 2.92, 36.03], [0.35, 0.1, 36.02], [4.08, 2.92, 33.67], [6.69, 3.91, 33.66], [0.18, 2.98, 31.22], [0.34, 0.15, 31.35], [4.39, 2.65, 29.55], [6.76, 3.84, 28.77]], "largest_force_eV_per_A": 0.022}, "run_times": ["structure search with the learned potential PET-MAD and D3 (168 atoms): 282 s on 16 vCPUs (AMD EPYC).", "r²SCAN+rVV10 potentials and edges of a bulk crystal in our DFT code, 2 runs (2 to 6 atoms): 4 s each on 16 vCPUs (AMD EPYC).", "HSE06 band edges of a bulk crystal in our DFT code, 2 runs (2 to 6 atoms): 6 to 9 s each on 16 vCPUs (AMD EPYC).", "r²SCAN+rVV10 relaxation of a slab in our DFT code, 3 runs (60 to 168 atoms): 42 to 951 s each on 16 vCPUs (Intel Xeon).", "r²SCAN+rVV10 single point of a slab in our DFT code, 3 runs (60 to 168 atoms): 51 to 435 s each on 16 vCPUs (AMD EPYC, Intel Xeon)."]}